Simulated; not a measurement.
{"formula": "Y2NiSn", "space_group": "P2_1/m", "property": "plasma frequency and Fermi velocity", "method": {"name": "r²SCAN", "program": "The DFT code and BoltzTraP2 26.3.1", "known_error": "In our tests on 28 metals, its plasma frequencies missed the measured ones by 13% in the median and were mostly too high, most of all in the magnets Fe and FeSn, at 1.7 and 2.6 times the measured."}, "notes": ["BoltzTraP2 interpolated the bands from 2232 irreducible k-points. The sums over the Fermi surface are at 300 K, without spin–orbit coupling. The plasma frequency is Drude's, unscreened. All electrons are taken to have one mean free path λ, which isn't calculated. Correlations that make electrons heavier are left out."], "values": {"plasma_frequency_eV": 2.36, "rms_fermi_velocity_1e5_m_per_s": 3.73, "resistivity_times_mean_free_path_1e-16_ohm_m2": 36.5, "lowest_plasma_frequency_eV": 1.27, "highest_plasma_frequency_eV": 2.79, "resistivity_times_mean_free_path_along_best_axis_1e-16_ohm_m2": 27.0, "resistivity_times_mean_free_path_along_worst_axis_1e-16_ohm_m2": 88.8}, "structure": {"cell": {"a": 6.071, "b": 4.185, "c": 8.124, "beta": 110.81}, "sites": [["Y", "2e", 0.2102, 0.25, 0.4518], ["Y", "2e", 0.2228, 0.25, 0.9], ["Ni", "2e", 0.6529, 0.25, 0.2908], ["Sn", "2e", 0.663, 0.25, 0.7909]], "relaxed_in": "r²SCAN", "starting_structure": "a guess, made by putting other elements into a known structure and scaling its cell"}, "ground_state": {"method": "r²SCAN", "program": "dft", "energy_above_hull_meV_per_atom": 74, "magnetic_order": "none"}, "notes_on_the_results": {"notes": ["The plasma frequency is 2.79 eV along b, 2.71 along c and 1.27 normal to the bc plane, with a root mean square of 2.36. On their own k-mesh, these sums have 0.37 states per eV and atom at the Fermi level.", "The resistivity times λ is 27.0 × 10⁻¹⁶ Ω m² at 3° from c, 29.6 along b and 88.8 at 3° from the normal to the bc plane, with a harmonic mean of 36.5."]}, "run_times": {"this_property": ["r²SCAN single point with band energies, 8 runs (8 atoms, 240 k-points): from 11 s (bands at 112 k-points) to 29 s (bands at 1,116 k-points) on 16 vCPUs (AMD EPYC), summing to 2.6 min.", "BoltzTraP2, band interpolation and Boltzmann transport, 4 runs (8 atoms, 7 bands): from 3 s (112 irreducible k-points) to 29 s (2,232 irreducible k-points) on 4 vCPUs (AMD EPYC), summing to 42 s.", "Together these used 45 vCPU-minutes."]}}